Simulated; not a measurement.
{"formula": "Ba3NbF10", "space_group": "Cmcm", "property": "magnetic ground state among collinear orders", "method": {"name": "r²SCAN", "program": "dft", "known_error": "On insulators without a U in our tests, it told rightly whether a magnet has a net moment or is an antiferromagnet in 124 of 135, missed measured ordered moments by 0.4 μB on average, and gave an order to 9 of 22 that really have none. Its competing phases and elements may have used one too. Put on one zero, their energies agreed within 0.13 meV per atom in nine of ten, but about one magnetic run in fifty ended in another state."}, "notes": ["The moments are spins alone, and a site's is that within a sphere whose radius is about 0.4 of its atom's shortest bond. That holds only a third to three quarters of a 4d or 5d ion's spin."], "caution": "Some of these results are doubtful; see the notes after them.", "values": {"magnetic_order": "ferromagnetic", "kind_of_order_is_decided_in_this_method": false, "net_moment_μB_per_formula_unit": 1.0, "magnetisation_T": 0.053, "site_moments_μB": {"Nb": 0.5}, "list_of_orders": [{"order": "spins opposed in all of the Nb–Nb pairs at 5.64 Å and none at 6.54 Å", "energy_meV_per_magnetic_atom": -0.1}, {"order": "spins opposed in half of the Nb–Nb pairs at 5.64 Å and half at 6.54 Å", "energy_meV_per_magnetic_atom": -0.1}, {"order": "spins opposed in all of the Nb–Nb pairs at 5.64 Å and half at 6.54 Å", "energy_meV_per_magnetic_atom": 0.0}, {"order": "spins opposed in all of the Nb–Nb pairs at 5.64 Å and all at 6.54 Å", "energy_meV_per_magnetic_atom": 0.0}, {"order": "parallel spins", "energy_meV_per_magnetic_atom": 0}]}, "structure": {"cell": {"a": 10.992, "b": 13.168, "c": 6.066}, "sites": [["Ba", "4c", 0, 0.1127, 0.25], ["Ba", "8g", 0.2135, 0.3877, 0.25], ["Nb", "4c", 0, 0.6804, 0.25], ["F", "8e", 0.1387, 0, 0], ["F", "8f", 0, 0.3953, 0.0387], ["F", "8g", 0.1618, 0.5979, 0.25], ["F", "16h", 0.1172, 0.234, 0.5397]], "relaxed_in": "r²SCAN", "starting_structure": "a guess, made by putting other elements into another crystal's structure, and relaxing or resizing it with learned potentials"}, "ground_state": {"method": "r²SCAN", "program": "dft", "energy_above_hull_meV_per_atom": 0}, "notes_on_the_results": {"notes": ["By their coarse meshes of k-points, the list's energies can be several meV off.", "The lowest orders that were compared lie within 1 meV per magnetic atom of each other, so in this method the crystal would order only below about 10 K, if at all, unless other pairs of spins couple more strongly.", "The magnetic order is undecided, since the lowest states are too close to rank with confidence. One of them has opposed spins and no net moment, and the values are for another.", "This is the lowest state found from eight collinear starts. The list's distances and energies, per Nb, are from rougher runs with fewer k-points, on the structure relaxed from parallel spins. The differences below zero are too small for those runs to tell, and weren't followed up. The gap depends on the order: in r²SCAN and on the same k-points, another state, with opposed spins and no net moment, has a gap that is 0.06 eV wider. The list leaves out further states, from 0.0 up.", "Without a U, the gap in r²SCAN of a compound with moments on an open d shell can be several times too narrow."]}}